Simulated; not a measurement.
{"property": "segregation of a dopant, solute or vacancy to a planar fault", "host": "NiAl", "host_structure": "B2", "fault": "antiphase boundary on (1 1 2), with a shift of 1/2[1 1 -1]", "guest": "Mo on a site of Ni", "series": ["Guests on sites of Ni at the antiphase boundary on (1 1 2), with a shift of 1/2[1 1 -1] in B2 NiAl"], "definition": "A segregation energy is that of the cell with the guest at a site, less that with it at the reference, 12.3 Å from the fault's middle. A negative one means that the fault binds the guest.", "method": "r²SCAN, with plane waves and PAW, in a fixed periodic cell of 168 sites, in which the faults lie 25 Å apart and the guest 8.1 Å from its images. The learned potential PET-MAD, which knows no charge, relaxed 15 starts, with the guest or its neighbours pushed off each site. r²SCAN relaxed every atom, from each ideal site, keeping each start's symmetry. The plane waves faded out smoothly about a cutoff of 480 eV, with Gaussian smearing of 0.2 eV, and energies are taken to zero width. It was relaxed on 3×3×1 k-points, and its energy is on 9×7×2. The DFT code's search for lower electronic states ran on each final structure, on the coarser mesh, and included magnetic ones. PBEsol and RPBE repeated the main sites as single points on r²SCAN's structures, at 360 and 360 eV. The structures were scaled by 0.999 for PBEsol and 1.018 for RPBE, which brings the pure host to that functional's own volume. There is no spin–orbit coupling, and no vibration or temperature. Neighbours are listed out to 3.03 Å, or to 1.22 times the nearest one's distance if that is more.", "known_errors": "These segregation energies haven't been checked against measurements. Wider or longer cells, or denser k-meshes, moved the energies of ten substitutional solutes in nonmagnetic elemental metals by 0.005 eV (5%) on average, and at most by 0.02. Larger cells weren't tried in compounds. A search with three times the starts and no symmetry changed one of 13 cases drawn at random, none of them an interstitial, by over 0.01 eV. That was Ni in TiN, by 0.06, which can leave its site in several directions. A metal's expansion is an estimate, corrected by the finer mesh's stress and a guessed stiffness, and can differ by 0.05 Å from its relaxed structure's.", "segregation_energy_on_the_site_nearest_the_fault's_middle_eV": {"r2SCAN": -0.487, "PBEsol": -0.501, "RPBE": -0.423}, "agreement": "The methods agree on the sign. They span 0.078, or 17% of their mean size.", "sites": [{"height_ang": -0.52, "segregation_energy_eV": {"r2SCAN": -0.487, "PBEsol": -0.501, "RPBE": -0.423}, "r2SCAN": {"without_the_guest": {"neighbours_ang": "2 Al at 2.458, 1 Al at 2.471, 1 Al at 2.496, 1 Ni at 2.552, 1 Al at 2.602, 2 Ni at 2.605, 2 Al at 2.738, 1 Ni at 2.805, 1 Al at 2.982", "bader_charge_e": -1.52}, "neighbours_ang": "1 Al at 2.534, 1 Ni at 2.564, 1 Al at 2.601, 2 Al at 2.609, 2 Ni at 2.620, 1 Al at 2.646, 2 Al at 2.795, 2 Ni at 2.920, 1 Al at 2.924, 1 Ni at 2.995", "move_off_the_site_ang": 0.13, "bader_charge_e": -1.83, "segregation_on_the_coarser_mesh_eV": -0.468}}, {"height_ang": -1.81, "segregation_energy_eV": {"r2SCAN": -0.08, "PBEsol": -0.084, "RPBE": -0.056}, "r2SCAN": {"without_the_guest": {"neighbours_ang": "3 Al at 2.423, 1 Al at 2.448, 2 Al at 2.476, 1 Al at 2.513, 1 Ni at 2.552, 2 Ni at 2.800, 1 Ni at 2.851", "bader_charge_e": -1.92}, "neighbours_ang": "2 Al at 2.522, 1 Ni at 2.534, 1 Al at 2.548, 3 Al at 2.579, 1 Al at 2.614, 2 Ni at 2.903, 1 Al at 2.928, 2 Ni at 2.950, 1 Ni at 2.998", "move_off_the_site_ang": 0.17, "segregation_on_the_coarser_mesh_eV": -0.06}}, {"height_ang": -2.9, "segregation_energy_eV": {"r2SCAN": -0.06}, "r2SCAN": {"without_the_guest": {"neighbours_ang": "1 Al at 2.462, 1 Al at 2.468, 2 Al at 2.483, 3 Al at 2.491, 1 Al at 2.513, 2 Ni at 2.800, 1 Ni at 2.805, 1 Ni at 2.880, 2 Ni at 2.900", "bader_charge_e": -1.84}, "neighbours_ang": "1 Al at 2.530, 3 Al at 2.543, 2 Al at 2.552, 2 Al at 2.558, 2 Ni at 2.862, 1 Ni at 2.894, 1 Ni at 2.901, 2 Ni at 2.907", "move_off_the_site_ang": 0.04, "segregation_on_the_coarser_mesh_eV": -0.037}}, {"height_ang": -11.11, "segregation_energy_eV": {"r2SCAN": -0.002}, "r2SCAN": {"without_the_guest": {"neighbours_ang": "6 Al at 2.479, 2 Al at 2.482, 5 Ni at 2.864, 1 Ni at 2.869", "bader_charge_e": -1.94}, "neighbours_ang": "2 Al at 2.539, 6 Al at 2.546, 3 Ni at 2.891, 1 Ni at 2.894, 2 Ni at 2.910", "move_off_the_site_ang": 0.0, "bader_charge_e": -2.76, "segregation_on_the_coarser_mesh_eV": 0.004}}, {"height_ang": -12.29, "role": "the reference", "stands_at_eV": 0.0, "r2SCAN": {"without_the_guest": {"neighbours_ang": "8 Al at 2.480, 6 Ni at 2.864", "bader_charge_e": -1.94}, "neighbours_ang": "2 Al at 2.539, 6 Al at 2.546, 4 Ni at 2.891, 2 Ni at 2.908", "move_off_the_site_ang": 0.0, "bader_charge_e": -2.77}}], "relaxation_volume_at_the_reference_from_the_cell's_pressure_r2SCAN_ang3": 7.9, "clean_fault_r2SCAN": {"energy_mJ_per_m2": 826, "expansion_along_the_normal_ang": 0.14, "volume_for_each_site_ang3": 11.81}, "perfect_crystal_r2SCAN": {"space_group": "Pm-3m (221)", "unstrained_cell_to_which_the_indices_refer": {"a_ang": 2.864, "b_ang": 2.864, "c_ang": 2.864, "alpha": 90.0, "beta": 90.0, "gamma": 90.0}, "bulk_modulus_at_fixed_shape_and_sites_GPa": 176}, "structures_r2SCAN": {"about": "The atoms are those nearest the guest, in Å from it, with z along the fault's normal.", "cell_ang": [[8.1, 0.0, 0.0], [0.0, 9.921, 0.0], [-2.025, -2.5, 24.695]], "at_a_height_of_-0.52_ang": ["Mo 0.000 0.000 0.000", "Al 0.001 2.526 -0.204", "Ni 0.000 -0.760 2.448", "Al 0.000 -2.593 -0.203", "Al -2.058 -0.823 -1.374", "Al 2.060 -0.822 -1.375", "Ni -2.086 1.087 1.154", "Ni 2.086 1.090 1.154", "Al 0.001 0.818 -2.516", "Al 2.054 -1.436 1.237", "Al -2.053 -1.437 1.237", "Ni -2.005 1.646 -1.340", "Ni 2.007 1.646 -1.340", "Al 0.000 1.706 2.374", "Ni 0.001 -1.667 -2.488", "Al 0.000 -3.274 2.378", "Ni 4.050 -0.180 -0.058", "Al 2.024 0.122 3.543", "Al -2.024 0.121 3.543", "Ni 2.029 -3.334 -1.369", "Ni -2.027 -3.335 -1.370", "Ni 0.001 3.329 -2.500", "Ni -2.037 0.001 -3.694", "Ni 2.039 0.002 -3.695", "Al -2.059 3.552 1.258", "Al 2.062 3.553 1.257", "Ni 2.053 -3.901 1.138", "Ni -2.054 -3.902 1.138"], "at_the_reference": ["Mo 0.000 0.000 0.000", "Al -0.001 -2.539 -0.003", "Al 0.001 2.539 0.003", "Al -2.069 -0.859 -1.208", "Al 2.069 0.859 1.208", "Al -2.069 0.857 1.209", "Al 2.069 -0.857 -1.209", "Al 0.002 0.836 -2.405", "Al -0.002 -0.836 2.405", "Ni -2.047 1.659 -1.189", "Ni 2.047 -1.659 1.189", "Ni -2.049 -1.660 1.188", "Ni 2.049 1.660 -1.188", "Ni 0.000 -1.677 -2.376", "Ni 0.000 1.677 2.376", "Ni 4.050 0.000 0.000", "Ni 0.000 3.320 -2.367", "Ni 0.000 -3.320 2.367", "Ni -2.041 3.343 1.189", "Ni 2.041 -3.343 -1.189", "Ni -2.041 -3.345 -1.190", "Ni 2.041 3.345 1.190", "Ni -2.039 -0.015 -3.553", "Ni 2.039 0.015 3.553", "Ni -2.040 0.014 3.554", "Ni 2.040 -0.014 -3.554"]}, "run_times": ["r²SCAN relaxation of the perfect crystal, in the DFT code (2 atoms): 16 s on 8 vCPUs (AMD EPYC).", "a search of a boundary's structures on the learned potential PET-MAD (42 atoms): 54 s on 16 vCPUs (AMD EPYC).", "r²SCAN relaxation of a fault, with single points of it and of the perfect crystal, in the DFT code (42 atoms): 952 s on 16 vCPUs (AMD EPYC).", "a search of a guest's sites and forms on the learned potential PET-MAD (168 atoms): 74 s on 16 vCPUs (AMD EPYC).", "r²SCAN runs of the wide cell without a guest, in the DFT code, 2 runs (168 atoms): 777 to 805 s each on 16 vCPUs (AMD EPYC 9755, Intel Xeon 6975P-C).", "r²SCAN relaxation and single point of a guest at one site, in the DFT code, 5 runs (168 atoms): 831 to 2,164 s each on 32 vCPUs (AMD EPYC, AMD EPYC 9755, Intel Xeon).", "PBEsol search for the perfect crystal's volume, in the DFT code (2 atoms): 5 s on 8 vCPUs (AMD EPYC).", "PBEsol single points on r²SCAN's structures, in the DFT code, 3 runs (168 atoms): 901 to 1,078 s each on 16 vCPUs (Intel Xeon, Intel Xeon 6975P-C).", "RPBE search for the perfect crystal's volume, in the DFT code (2 atoms): 7 s on 8 vCPUs (AMD EPYC).", "RPBE single points on r²SCAN's structures, in the DFT code (168 atoms): 659 s on 16 vCPUs (Intel Xeon 6975P-C).", "RPBE single points on r²SCAN's structures, in the DFT code, 2 runs (168 atoms): 754 to 852 s each on 32 vCPUs (AMD EPYC 9755)."]}